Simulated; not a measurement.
{"formula": "Y2Au3Ga5", "space_group": "P-4m2", "property": "orbital make-up of the electronic states", "method": {"name": "r²SCAN, with Löwdin's projections of the states", "program": "our DFT code", "known_error": "In our tests on 61 crystals, our DFT code and VASP agreed within 0.05 eV on a centre and 1 point on a share nine times in ten, but another choice of orbitals often changes a share by 10 to 60% of itself, and typically moves a centre by 0.1 eV, or by 0.3 for an early metal's d and 0.7 for a metal's p."}, "notes": ["Our DFT code projects the states on free atoms' orbitals, made orthogonal by Löwdin's method, and our own script averages over energy, so counts and shares are approximate.", "A shell's centre is the mean energy of the middle 80% of its filled states, over all its element's atoms, and its marks are the means around their 10% and 90% points. Its count includes its share of the bonds, so a formally empty shell has one too.", "Energies are from the Fermi level, and states are counted down to −12 eV, or −17 for Y 4d, Ga 4s and Ga 4p. A shell may have gaps between its marks, so its centre is a mean and needn't be a level. Weight in a distant band can pull a mark far out, and the centre too.", "Densities of states are of both spins, and are converged to about 5%, except beside narrow peaks and in dips. Those at the Fermi level are averaged over about 0.1 eV, so beside a steep edge they take in its tail.", "The rest of the states lies in shells that aren't named, such as most elements' outer s, or in no orbital, as between the atoms. Most metals' empty p shells aren't projected on, so their neighbours' counts and shares take in part of that weight.", "The d shell of Y is wide enough to take in part of the neighbours' states, so its weight in the filled states and at the Fermi level can be too high.", "These states are calculated without spin–orbit coupling, which would split Au 5d."], "structure": {"cell": {"a": 4.175, "c": 11.063}, "sites": [["Y", "2g", 0, 0.5, 0.2443], ["Au", "1a", 0, 0, 0], ["Au", "2g", 0, 0.5, 0.6393], ["Ga", "1b", 0.5, 0.5, 0], ["Ga", "1c", 0.5, 0.5, 0.5], ["Ga", "1d", 0, 0, 0.5], ["Ga", "2g", 0, 0.5, 0.8612]], "relaxed_in": "r²SCAN", "starting_structure": "a guess, made by putting other elements into another crystal's structure, and relaxing or resizing it with learned potentials"}, "values": {"filled_shells": {"Y 4d": {"electrons_per_atom": 2.0, "centre_eV": -2.47, "lower_mark_eV": -7.1, "upper_mark_eV": -0.3}, "Au 5d": {"electrons_per_atom": 9.5, "centre_eV": -5.49, "lower_mark_eV": -6.6, "upper_mark_eV": -4.0}, "Ga 4s": {"electrons_per_atom": 1.1, "centre_eV": -6.97, "lower_mark_eV": -10.1, "upper_mark_eV": -2.0}, "Ga 4p": {"electrons_per_atom": 2.4, "centre_eV": -3.61, "lower_mark_eV": -8.0, "upper_mark_eV": -0.6}}, "states_at_the_fermi_level_per_eV_per_atom": 0.34, "mean_states_per_eV_per_atom_in_ranges_from_the_fermi_level": {"−1.5 to 0 eV": 0.43, "−0.3 to 0 eV": 0.37, "0 to 0.3 eV": 0.29, "0 to 1.5 eV": 0.26}, "shares_at_the_fermi_level_percent": {"Ga 4p": 40, "Y 4d": 38, "Au 5d": 8, "Ga 4s": 5, "the rest": 10}, "states_at_the_fermi_level_per_eV_per_atom_of_its_element": {"Y 4d": 0.63, "Au 5d": 0.084, "Ga 4s": 0.034, "Ga 4p": 0.27}}, "ground_state": {"method": "r²SCAN", "program": "our DFT code", "energy_above_hull_meV_per_atom": 0, "magnetic_order": "none"}, "notes_on_the_results": {"notes": ["Within 1.5 eV of the Fermi level the density of states, per eV and atom and averaged over about 0.1 eV, is highest (0.48) at −0.65 eV. Within 1.5 eV of the Fermi level it is lowest (0.18) at +0.80 eV."]}, "run_times": {"this_property": ["Our DFT code, r²SCAN single point with density of states (10 atoms, 324 k-points, 1,536-point k-mesh for the density of states): 54 s on 16 vCPUs (Intel Xeon)."]}}